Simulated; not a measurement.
{"title": "Diffusion of Li through ordered Ta₄N₃, as an interstitial", "series": ["Guests in ordered Ta₄N₃, between the sites", "Li in conducting nitrides, between the sites"], "method": "Plane-wave PAW DFT in our DFT code, in a neutral periodic cell of the ideal crystal, of fixed size, at 0 K, with no zero-point energy or spin–orbit coupling. The learned potential PET-MAD-S 1.6 proposed starting structures, and gives none of the values. r²SCAN relaxed them with quicker settings: a 2×2×2 k-mesh, a smearing of 0.2 eV, coarser grids, larger cores for a host's late metals, and plane waves that fade out around 390 eV. r²SCAN's energies are single points at those structures, on a 6×6×6 mesh (interpolated from a coarser one) with that cutoff at 510 eV and a search for lower electronic and magnetic states, and are extrapolated from a smearing of 0.1 eV to none. PBEsol, RPBE and optB86b-vdW gave single points on the coarse mesh, with spin only where r²SCAN has moments and with those structures stretched to each one's own lattice, and take r²SCAN's correction for the mesh. Tantalum has 13 valence electrons.", "search": "The potential found 15 forms and tried 55 paths between them. r²SCAN then made 17 relaxations, screened the saddles that could matter by single points, and made 2 climbing-image elastic bands, from bent starts. No saddle's vibrations were calculated. The search lets the guest push out a host atom that stays near, but adds no other defect to the ideal crystal. This is diffusion through the perfect lattice, while in a real film grain boundaries are often much faster.", "definitions": "The migration barrier is the highest saddle of the lowest path found on which the guest can travel without end, over the defect's lowest form. The highest saddle over the guest's own element is the solution energy plus the barrier. The guest comes from body-centred cubic Li. A relaxation volume is by how much the defect would swell the crystal at a fixed shape (which the bulk modulus also assumes), and directions are on the conventional cell's three axes.", "known_errors": "Interstitials' barriers in compounds haven't been checked against measurements. In tests, a final mesh 1.6 times as dense moved 9 barriers by 0.01 eV on average (0.4% of their size, and 0.03 eV at most), and 21 vacancies' formation energies by 0.03 eV on average (1.4% of their size, and 0.13 eV at most). Cells of twice the size moved 14 barriers by 0.09 eV on average (3.0% of their size, and 0.39 eV at most), and 12 vacancies' formation energies by 0.07 eV on average (2.3% of their size, and 0.29 eV at most). VASP in our DFT code's place moved 7 barriers by 0.01 eV on average (0.3% of their size, and 0.02 eV at most), and 4 vacancies' formation energies by 0.01 eV on average (0.3% of their size, and 0.02 eV at most). The search can miss a lower path or form. Of 53 routes that a test searched again, twice as hard and with other potentials, 4 ended with a saddle or a resting form over 0.1 eV lower, and 2 with one that much higher, by up to 23% of the barrier. ", "host": {"name": "ordered Ta₄N₃", "structure": "Nb₄N₃ type, which is rock salt with ordered vacancies on a quarter of the nitrogen sites", "space_group": "I4/mmm (139)", "r²SCAN lattice constants, Å": [4.381, 4.381, 8.578], "r²SCAN bulk modulus, GPa": 324, "supercell": "112 sites, at least 12.26 Å from their images", "formation energy, eV per atom": {"r²SCAN": -1.06, "PBEsol": -1.1, "RPBE": -0.75, "optB86b-vdW": -1.09}, "r²SCAN mean Bader charges, e": {"Ta": 1.41, "N": -1.89}}, "values": {"migration barrier, eV": {"r²SCAN": 1.48, "PBEsol": 1.88, "RPBE": 1.56, "optB86b-vdW": 1.68}, "solution energy, eV": {"r²SCAN": 3.96, "PBEsol": 3.7, "RPBE": 3.78, "optB86b-vdW": 3.7}, "highest saddle over the guest's own element, eV": {"r²SCAN": 5.44, "PBEsol": 5.58, "RPBE": 5.34, "optB86b-vdW": 5.38}, "directions": "That barrier is for travel within the (0 0 1) plane or any equivalent.", "migration barrier in all three dimensions, eV": {"r²SCAN": 2.28, "PBEsol": 2.69, "RPBE": 2.37, "optB86b-vdW": 2.53}, "agreement": "r²SCAN, PBEsol, RPBE and optB86b-vdW put the migration barrier from 1.48 to 1.88 eV, a spread of 27% of r²SCAN's value."}, "rates": {"about": "Each is log₁₀ of a rate in s⁻¹, as ν exp(−E/kT) with that functional's energy. ν is 7.5 THz, the frequency in a sine-shaped well of the limiting hop's r²SCAN height, length and mass. That leaves out the entropy and the number of equivalent hops, which can add two or more decades, and an error of 0.1 eV is 0.75 decades at 400 °C.", "one interstitial's passages over the highest saddle": {"100 °C": {"r²SCAN": -7.1, "PBEsol": -12.6, "RPBE": -8.1, "optB86b-vdW": -9.8}, "400 °C": {"r²SCAN": 1.8, "PBEsol": -1.2, "RPBE": 1.2, "optB86b-vdW": 0.3}, "800 °C": {"r²SCAN": 5.9, "PBEsol": 4.0, "RPBE": 5.6, "optB86b-vdW": 5.0}}}, "the lowest form, in r²SCAN": {"form": "The guest lies off the sites, 1.99 Å from the nearest.", "guest's nearest atoms' distances, Å": {"Ta": [2.22, 2.22, 2.29, 2.29, 2.29, 2.29]}, "guest's Bader charge, e": 0.71, "guest's Bader volume, Å³": 2.1, "guest's moment, μB": 0.0, "relaxation volume, Å³": 6.9, "atoms around the guest (x y z from it, Å)": "Ta 0.00 0.00 -2.22; Ta 0.00 0.00 2.22; Ta 0.00 -2.29 0.00; Ta 2.29 0.00 0.00; Ta 0.00 2.29 0.00; Ta -2.29 0.00 0.00; N 2.21 0.00 2.14; N 0.00 -2.21 2.14; N 0.00 2.21 2.14; N 0.00 -2.21 -2.14; N -2.21 0.00 2.14; N -2.21 0.00 -2.14; N 0.00 2.21 -2.14; N 2.21 0.00 -2.14; N 2.19 -2.19 0.00; N 2.19 2.19 0.00; N -2.19 -2.19 0.00; N -2.19 2.19 0.00"}, "the highest saddle, in r²SCAN": {"on a hop in which": "the guest moves 4.38 Å", "guest's nearest atoms' distances, Å": {"N": [1.71, 1.81], "Ta": [2.06, 2.21]}, "guest's Bader charge, e": 0.8, "guest's Bader volume, Å³": 2.2, "guest's moment, μB": 0.0, "relaxation volume, Å³": 9.8, "atoms around the guest (x y z from it, Å)": "N -0.67 0.00 -1.57; N 1.62 0.00 0.80; Ta -1.00 0.00 1.81; Ta 1.68 0.00 -1.44; N -0.63 1.95 0.86; N -0.63 -1.95 0.86; Ta -0.67 2.17 -1.33; Ta -0.67 -2.17 -1.33; Ta 1.52 2.18 0.67; Ta 1.52 -2.18 0.67; N -2.93 0.00 0.87; Ta -2.84 0.00 -1.30; Ta 1.60 0.00 3.02"}, "path": {"about": "Energies here are r²SCAN's with the quicker settings, over form A, which is the lowest with the final ones. These hops can be repeated without end, and each round advances the guest by 4.38 Å along [1 0 0] on average.", "forms": {"A": {"energy, eV": 0.0, "form": "The guest lies off the sites, 1.99 Å from the nearest."}}, "hops": [{"from": "A", "to": "A", "in which": "the guest moves 4.38 Å", "top, eV": 1.55}]}, "notes_on_the_results": {"doubts": ["In r²SCAN this ideal crystal would gain by forming vacancies at any chemical potentials, so a real one probably differs from it, and nothing is given for an equilibrium."]}, "run_times": ["r²SCAN relaxation of the perfect supercell, in our DFT code (112 atoms): 73 s on 16 vCPUs (AMD EPYC).", "r²SCAN single points at the full cutoff, on the fine mesh with a search for lower electronic states, and on the coarse mesh, in our DFT code, 2 runs (112 to 113 atoms): 1,028 to 2,829 s each on 16 vCPUs (AMD EPYC, Intel Xeon).", "single points in PBEsol, RPBE, optB86b-vdW, in our DFT code, 2 runs (112 to 113 atoms): 108 to 675 s each on 8 vCPUs (AMD EPYC, AMD EPYC 9755).", "relaxations of a reference crystal or molecule in each functional, in our DFT code, 8 runs (1 to 7 atoms): 4 to 128 s each on 8 vCPUs (AMD EPYC).", "a search for forms and paths with the learned potential PET-MAD-S 1.6, which only proposes structures, 2 runs (113 atoms): 1,477 to 2,667 s each on 8 vCPUs (AMD EPYC).", "a stretch of the search for the lowest path, which is many r²SCAN relaxations and elastic bands, in our DFT code, 2 runs (113 atoms): 1,346 to 3,375 s each on 16 vCPUs (Intel Xeon).", "r²SCAN single points at the full cutoff, on the fine mesh with a search for lower electronic states, and on the coarse mesh, in our DFT code, 2 runs (113 atoms): 1,093 to 1,893 s each on 32 vCPUs (Intel Xeon)."]}